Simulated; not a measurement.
{"formula": "Ga2GeO4", "space_group": "Ama2", "property": "orbital make-up of the electronic states", "method": {"name": "r²SCAN, with Löwdin's projections of the states", "program": "our DFT code", "known_error": "In our tests on 61 crystals, our DFT code and VASP agreed within 0.05 eV on a centre and 1 point on a share nine times in ten, but another choice of orbitals often changes a share by 10 to 60% of itself, and typically moves a centre by 0.1 eV, or by 0.3 for an early metal's d and 0.7 for a metal's p."}, "notes": ["Our DFT code projects the states on free atoms' orbitals, made orthogonal by Löwdin's method, and our own script averages over energy, so counts and shares are approximate.", "A shell's centre is the mean energy of the middle 80% of its filled states, over all its element's atoms, and its marks are the means around their 10% and 90% points. Its count includes its share of the bonds, so a formally empty shell has one too.", "What a shell has below the lowest energy that is counted, as in the 2s bands of N, O and F, is left out, so its count can be short.", "Energies are from the valence-band top, and states are counted down to −12 eV, or −17 for Ga 4s and Ge 4s. A shell may have gaps between its marks, so its centre is a mean and needn't be a level. Weight in a distant band can pull a mark far out, and the centre too.", "The shares of the highest filled and the lowest empty state are means over any states that are degenerate with them. Those within 0.3 eV can differ, since a flatter band nearby can outweigh that state.", "The rest of the states lies in shells that aren't named, such as most elements' outer s, or in no orbital, as between the atoms.", "The remaining notes are on the crystal's structure and ground state.", "The gap in r²SCAN is typically 20 to 30% too narrow, by our tests."], "structure": {"cell": {"a": 8.284, "b": 9.78, "c": 5.077}, "sites": [["Ga", "8c", 0.0505, 0.1667, 0], ["Ge", "4b", 0.25, 0.0807, 0.4879], ["O", "4a", 0, 0, 0.1148], ["O", "4b", 0.25, 0.1902, 0.1768], ["O", "8c", 0.0786, 0.1971, 0.6438]], "relaxed_in": "r²SCAN", "starting_structure": "a guess, made by putting other elements into another crystal's structure, and relaxing or resizing it with learned potentials"}, "values": {"filled_shells": {"Ga 4s": {"electrons_per_atom": 0.5, "centre_eV": -6.5, "lower_mark_eV": -8.4, "upper_mark_eV": -3.8}, "Ga 4p": {"electrons_per_atom": 0.8, "centre_eV": -4.09, "lower_mark_eV": -6.5, "upper_mark_eV": -1.9}, "Ge 4s": {"electrons_per_atom": 1.5, "centre_eV": -4.34, "lower_mark_eV": -8.1, "upper_mark_eV": -0.1}, "Ge 4p": {"electrons_per_atom": 1.2, "centre_eV": -2.75, "lower_mark_eV": -5.6, "upper_mark_eV": -0.2}, "O 2p": {"electrons_per_atom": 4.9, "centre_eV": -3.36, "lower_mark_eV": -6.7, "upper_mark_eV": -1.2}}, "shares_within_0.3_eV_of_the_valence_band_top_percent": {"O 2p": 45, "Ge 4s": 28, "Ge 4p": 20, "Ga 4p": 3, "Ga 4s": 1, "the rest": 3}, "shares_within_0.3_eV_of_the_conduction_band_bottom_percent": {"Ge 4p": 31, "Ga 4s": 26, "O 2p": 14, "Ga 4p": 8, "Ge 4s": 2, "the rest": 19}, "shares_of_the_highest_filled_state_percent": {"O 2p": 46, "Ge 4s": 28, "Ge 4p": 19, "Ga 4p": 3, "Ga 4s": 1, "the rest": 3}, "shares_of_the_lowest_empty_state_percent": {"Ga 4s": 35, "Ge 4p": 28, "O 2p": 9, "Ga 4p": 6, "Ge 4s": 1, "the rest": 21}}, "ground_state": {"method": "r²SCAN", "program": "our DFT code", "energy_above_hull_meV_per_atom": 124, "magnetic_order": "none"}, "run_times": {"this_property": ["Our DFT code, r²SCAN single point with density of states (14 atoms, 108 k-points, 1,008-point k-mesh for the density of states): 30 s on 16 vCPUs (AMD EPYC)."]}}